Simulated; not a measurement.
{"reaction": "InF3 + GeH2 → In(GeH2F)F2", "what": "Insertion in the gas: GeH2 inserts into the In–F bond.", "about": "One reaction of two uncharged molecules in the gas. The first is a precursor for atomic layer or chemical vapour deposition, a fragment of one or the product of its earlier exchanges, and the other a co-reactant, etchant, by-product or radical that it may meet. Such reactions run where doses overlap, and are only analogues of those on a surface. The reaction was listed by rule, so the same pair may react faster in another way, and its molecules may never have been made. Each is taken as a monomer, though some, such as BH3 and many of Al's, dimerise. Formulas show which atoms are joined, and no multiple bonds.", "method": {"program": "PySCF 2.15.1, in Gaussian basis sets with density fitting. Elements beyond Kr have scalar-relativistic core potentials, and lighter ones no relativity.", "search": "The learned potential OrbMol-v2 searched each molecule's shapes, conformers and spins. It sought the path from random guesses with the bonds half made, and by drawing the free molecules together, and followed each saddle down on both sides. Isomers of one complex are taken to interconvert freely.", "structures": "The lowest few forms of each molecule and the lowest path's saddles were relaxed in ωB97X-D3(BJ), in def2-TZVP with def2-SVP on C and H. So were that path's intermediates, and the reactants' complex and the deepest one where the potential binds them by over 34 kJ/mol, in one whole spin. That functional also gave the harmonic vibrations (by finite differences), the dipoles, the Mayer bond orders and the Hirshfeld charges, whose free atoms are spherical, spin-restricted Hartree–Fock ones.", "energies": "Single points on those structures in def2-TZVPD, with no counterpoise correction. ωB97M-V is the main method, and each molecule has the spin that is lowest in it. Open shells are unrestricted, and so is a singlet saddle, pair's complex or molecule with a partly filled d shell, where ωB97X-D3(BJ) finds that lower. Those states were tested for stability only in that functional, from which the others start. The d⁰ molecules of Cr, Ru and Os were tested too, unless a doubt says otherwise, but are taken as open shells only where all four functionals prefer that by 8 kJ/mol or more, since exact exchange favours it. Other singlet molecules are restricted and untested. r²SCAN has no exact exchange, and usually puts barriers too low. Spin–orbit coupling is left out, but for the levels of free O, OH and halogen atoms, which are from separate first-order PBE0 runs in our DFT code.", "CCSD(T)": "On restricted Hartree–Fock orbitals with a frozen core, in def2-TZVPP, plus MP2's change on going to def2-QZVPP. It isn't extrapolated to a complete basis. Transition metals' outer s and p shells, and the d shells of Ga to Br and In to I, are correlated in these valence bases with no counterpoise correction, which overbinds their saddles and complexes (by up to 26 kJ/mol, or 39%, in a few tests in MP2).", "thermal_terms": "Ideal gases at 1 bar, of rigid rotors with unscaled harmonic vibrations, each in one conformer. The entropy of modes under about 100 cm⁻¹ is damped by Grimme's formula. All the methods share these terms.", "rates": "Transition-state theory from the free reactants over each saddle, with Eckart's tunnelling. That is in series with their meeting, as hard spheres 5 Å across, and with the products' parting, by detailed balance with such a meeting (or for a single product, with its falling apart at kT/h). They're forward rates, in the limit of high pressure, with any complex in a steady state. An error of 10 kJ/mol changes one eightfold at 300 °C. The shared entropies' error can be tenfold too, and isn't in the spread."}, "known_errors": ["Against measurements on small molecules, ωB97M-V missed three of our five marks. Its reaction enthalpies are off by 7 kJ/mol on average (8%) in 27 cases with no transition metal, which passed, and by 20 (24%) in 14 with one, which missed. Its 16 rates of abstraction are off threefold on average, which passed. Its 12 other rates are off twentyfold, and their changes between like cases by 106%, which missed. The worst are its only two of transition metals: Ti(NMe2)4 with NH3 is ten million times too slow, for no known reason, and Fe(CO)4 with H2, which changes spin, 20,000 times too fast. Its 20 activation energies are off by 7 kJ/mol (42%), which missed. In that order CCSD(T), which lacks that Ti case, is off by 6%, 16%, elevenfold, eightfold and 21%. Four more cases have no calculated rate. Nearly all the rates are of silanes and germanes, and none is of Mo, W, Ru, Rh or Ir, nor of an exchange between centres, a silylation, an addition to an oxo or a transfer of O.", "In 47 random cases with a rate, most of them small, a separate search from other random starts gave one over ten times higher in 1 (2%), by 300,000 times, and over ten times lower in 2.", "DFT refines only the potential's lowest saddle for a stage, unless that fails. "], "molecules": {"InF3": {"spin": "singlet", "reacting_bonds": ["In–F 1.92 Å, order 0.91"], "charges_e": ["In +0.99"], "dipole_D": 0.01, "symmetry_number": 6}, "GeH2": {"spin": "singlet", "dipole_D": 0.05, "symmetry_number": 2}, "In(GeH2F)F2": {"spin": "singlet", "reacting_bonds": ["In–Ge 2.55 Å, order 0.90", "Ge–F 1.75 Å, order 0.91"], "charges_e": ["In +0.70", "Ge +0.33"], "dipole_D": 4.33, "symmetry_number": 1}}, "the_parted_bond_in_the_product": "In–F 3.39 Å, order 0.03", "reaction_enthalpy_at_298_K_kJ_mol": {"ωB97M-V": -235.7, "PW6B95-D3(BJ)": -243.1, "PBE0-D3(BJ)": -253.9, "r²SCAN-D4": -257.6, "CCSD(T)": -238.1, "range": "21.9 kJ/mol, 9% of their mean size", "signs": "agree"}, "of_which_zero_point_kJ_mol": 15.3, "reaction_entropy_at_298_K_J_mol_K": -140.5, "ωB97M-V_reaction_free_energy_at_1_bar_kJ_mol": {"100 °C": -182.6, "200 °C": -167.5, "300 °C": -152.5, "400 °C": -137.6}, "paths": [{"whole_spin": "singlet", "tries": 64, "path": "The lowest found. A lower one may exist.", "stages": [{"no_barrier": "On the potential the free reactants can fall together into the product with no barrier. ωB97X-D3(BJ) single points at 26 places on that approach, from +0 to -280 kJ/mol over those molecules in their lowest spins, show none over 4 kJ/mol, though one between two of them wouldn't show, and that functional and basis tend to bind more than ωB97M-V does."}]}], "rates": {"no_saddle": "The methods enter only by the reaction's free energy, so their agreement says nothing of the rate's error.", "°C": [100, 200, 300, 400], "log10_rate_constant_cm3_per_molecule_and_s": {"hard spheres": [-9.5, -9.5, -9.4, -9.4]}, "ωB97M-V_log10_chance_per_collision": [0.0, 0.0, 0.0, 0.0], "ωB97M-V_limited_at_300_°C_by": "the reactants' meeting, so this is only a ceiling, and the need to line up can make the real rate far lower"}, "doubts": ["A single product has to lose its energy in collisions, so at a reactor's low pressure the rate can be far lower, or the product may fall apart in another way."], "run_times": ["search over shapes, conformers and spins, with the learned potential OrbMol-v2, 3 runs (3 to 7 atoms): 9 to 21 s each on 4 vCPUs (AMD EPYC, Intel Xeon).", "ωB97X-D3(BJ) relaxations and vibrations, and single points in four functionals, in PySCF, 2 runs (3 to 4 atoms): 19 to 51 s each on 4 vCPUs (AMD EPYC).", "ωB97X-D3(BJ) relaxations and vibrations, and single points in four functionals, in PySCF (7 atoms): 479 s on 8 vCPUs (AMD EPYC).", "search for a reaction's path, with the learned potential OrbMol-v2 (7 atoms): 72 s on 16 vCPUs (Intel Xeon).", "ωB97X-D3(BJ) single points along a path, in PySCF (7 atoms): 128 s on 8 vCPUs (Intel Xeon).", "ωB97X-D3(BJ) relaxation of a complex, in PySCF (7 atoms): 241 s on 8 vCPUs (AMD EPYC).", "CCSD(T) in a triple-zeta basis, and MP2 in that and a quadruple-zeta one, in PySCF, 2 runs (3 to 4 atoms): 7 to 72 s each on 4 vCPUs (AMD EPYC).", "CCSD(T) in a triple-zeta basis, and MP2 in that and a quadruple-zeta one, in PySCF (7 atoms): 559 s on 8 vCPUs (AMD EPYC)."]}